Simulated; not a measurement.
{"formula": "V2CTe2", "space_group": "R-3m", "property": "orbital make-up of the electronic states", "method": {"name": "r²SCAN+rVV10, with Löwdin's projections of the states", "program": "our DFT code", "known_error": "In our tests on 61 crystals, our DFT code and VASP agreed within 0.05 eV on a centre and 1 point on a share nine times in ten, but another choice of orbitals often changes a share by 10 to 60% of itself, and typically moves a centre by 0.1 eV, or by 0.3 for an early metal's d and 0.7 for a metal's p."}, "notes": ["Our DFT code projects the states on free atoms' orbitals, made orthogonal by Löwdin's method, and our own script averages over energy, so counts and shares are approximate.", "A shell's centre is the mean energy of the middle 80% of its filled states, over all its element's atoms, and its marks are the means around their 10% and 90% points. Its count includes its share of the bonds, so a formally empty shell has one too.", "Energies are from the Fermi level, and states are counted down to −17 eV. A shell may have gaps between its marks, so its centre is a mean and needn't be a level. Weight in a distant band can pull a mark far out, and the centre too.", "Densities of states are of both spins, and are converged to about 5%, except beside narrow peaks and in dips. Those at the Fermi level are averaged over about 0.1 eV, so beside a steep edge they take in its tail.", "The rest of the states lies in shells that aren't named, such as most elements' outer s, or in no orbital, as between the atoms. Most metals' empty p shells aren't projected on, so their neighbours' counts and shares take in part of that weight.", "These states are calculated without spin–orbit coupling, which would split Te 5p."], "values": {"filled_shells": {"V 3d": {"electrons_per_atom": 3.9, "centre_eV": -2.53, "lower_mark_eV": -6.5, "upper_mark_eV": -0.4}, "C 2p": {"electrons_per_atom": 3.4, "centre_eV": -4.12, "lower_mark_eV": -5.6, "upper_mark_eV": -2.3}, "Te 5s": {"electrons_per_atom": 1.8, "centre_eV": -11.64, "lower_mark_eV": -13.7, "upper_mark_eV": -6.5}, "Te 5p": {"electrons_per_atom": 4.2, "centre_eV": -3.54, "lower_mark_eV": -6.8, "upper_mark_eV": -1.0}}, "states_at_the_fermi_level_per_eV_per_atom": 0.42, "mean_states_per_eV_per_atom_in_ranges_from_the_fermi_level": {"−1.5 to 0 eV": 0.55, "−0.3 to 0 eV": 0.63, "0 to 0.3 eV": 0.46, "0 to 1.5 eV": 0.87}, "shares_at_the_fermi_level_percent": {"V 3d": 75, "Te 5p": 20, "C 2p": 2, "Te 5s": 1, "the rest": 2}, "states_at_the_fermi_level_per_eV_per_atom_of_its_element": {"V 3d": 0.79, "C 2p": 0.036, "Te 5s": 0.007, "Te 5p": 0.21}}, "structure": {"cell": {"a": 3.247, "c": 29.212}, "sites": [["V", "6c", 0, 0, 0.3672], ["C", "3a", 0, 0, 0], ["Te", "6c", 0, 0, 0.2327]], "relaxed_in": "r²SCAN+rVV10", "starting_structure": "a guess, made by putting other elements into a structure that a learned potential had relaxed, and scaling its cell"}, "ground_state": {"method": "r²SCAN+rVV10", "program": "our DFT code", "energy_above_hull_meV_per_atom": 156, "magnetic_order": "none"}, "notes_on_the_results": {"notes": ["Within 1.5 eV of the Fermi level the density of states, per eV and atom and averaged over about 0.1 eV, is highest (1.51) at +1.40 eV. Within 1.5 eV of the Fermi level it is lowest (0.31) at −0.85 eV."]}, "run_times": {"this_property": ["Our DFT code, r²SCAN+rVV10 single point with density of states (5 atoms, 13×13×13 k-mesh, 23×23×23 k-mesh for the density of states): 21 s on 16 vCPUs (AMD EPYC)."]}}